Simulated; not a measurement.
{"formula": "CuCo4AlSe8", "space_group": "F-43m", "property": "phonon spectrum", "method": {"name": "harmonic phonons by finite displacements in r²SCAN", "program": "The DFT code for the forces and phonopy 4.13 for the interpolation, with our own scripts for the force constants and sums", "known_error": "In our tests of r²SCAN on insulators without moments, the highest optical frequency at Γ, without any longitudinal shift, was typically 1.3% from the measured one (91 crystals) and the entropy at 298 K 1.2% (62), with nine in ten within about 6 and 4%, but one soft polar mode was 30% too low."}, "notes": ["The force constants are from frozen waves at 3 distinct wavevectors, on a superlattice that is at least 14 Å across.", "The LO–TO splitting is from Born charges and ε∞ found by perturbation theory with r²SCAN.", "The optical frequencies at Γ are without the shift of the longitudinal modes.", "The sums over the modes are given whether or not the crystal survives to each temperature, and leave out anharmonicity and thermal expansion.", "An instability between the calculated wavevectors could be missed, as could a weak one to a uniform strain.", "The Debye temperature is that of a Debye spectrum with the same mean frequency, and can lie far from the usual one, which rests on the sound waves.", "The dispersion's lines are in the reciprocal axes of the conventional cell, and run from Γ up to the wave that doubles the primitive cell. A point with * is interpolated, which is least sure for the lowest branches, and can make a real mode imaginary. At ζ = 0 the longitudinal modes have their shift for that direction.", "The remaining notes are on the crystal's structure and ground state.", "r²SCAN puts Cu's and Ag's filled d levels too high, so such a compound's gap is typically 0.6 to 1.1 eV too narrow, and can close."], "values": {"has_imaginary_modes": false, "highest_frequency_cm-1": 358, "optical_frequencies_at_gamma_cm-1": [111, 111, 111, 116, 116, 116, 136, 136, 136, 153, 153, 153, 165, 165, 186, 186, 186, 189, 189, 214, 214, 214, 233, 249, 265, 265, 270, 270, 270, 286, 286, 286, 300, 300, 300, 300, 354, 354, 354], "highest_longitudinal_frequency_at_gamma_cm-1": 358, "frequencies_at_zone_boundary_cm-1": {"L": [62, 62, 90, 90, 106, 117, 120, 120, 132, 143, 151, 151, 157, 157, 164, 167, 167, 167, 185, 185, 187, 187, 202, 207, 207, 225, 235, 263, 264, 264, 265, 265, 274, 274, 284, 292, 298, 298, 302, 350, 350, 355], "X": [82, 82, 92, 92, 119, 122, 123, 123, 137, 137, 142, 143, 145, 166, 166, 166, 170, 177, 183, 184, 187, 187, 204, 204, 204, 216, 235, 261, 261, 264, 264, 268, 268, 277, 277, 293, 295, 295, 295, 348, 348, 356]}, "dispersion_cm-1": {"(ζ, 0, 0)": {"ζ = 0": [0, 0, 0, 111, 111, 112, 116, 116, 116, 136, 136, 136, 153, 153, 153, 165, 165, 185, 185, 186, 189, 189, 214, 214, 214, 233, 249, 265, 265, 270, 270, 270, 286, 286, 286, 300, 300, 300, 300, 354, 354, 358], "ζ = 1/2*": [49, 49, 76, 107, 107, 114, 119, 119, 126, 134, 134, 143, 152, 164, 164, 167, 169, 178, 183, 184, 184, 193, 208, 209, 209, 227, 240, 263, 264, 267, 267, 268, 280, 281, 281, 295, 298, 298, 300, 351, 351, 357], "ζ = 1": [82, 82, 92, 92, 119, 122, 123, 123, 137, 137, 142, 143, 145, 166, 166, 166, 170, 177, 183, 184, 187, 187, 204, 204, 204, 216, 235, 261, 261, 264, 264, 268, 268, 277, 277, 293, 295, 295, 295, 348, 348, 356]}, "(ζ, ζ, 0)": {"ζ = 0": [0, 0, 0, 111, 111, 112, 116, 116, 116, 136, 136, 136, 153, 153, 153, 165, 165, 185, 185, 186, 189, 189, 214, 214, 214, 233, 249, 265, 265, 270, 270, 270, 286, 286, 286, 300, 300, 300, 300, 354, 354, 358], "ζ = 1/2*": [58, 69, 93, 98, 110, 111, 116, 123, 130, 132, 136, 155, 160, 163, 164, 169, 171, 174, 179, 182, 185, 192, 203, 207, 207, 224, 236, 262, 262, 264, 268, 268, 272, 276, 284, 291, 298, 298, 300, 350, 351, 355], "ζ = 1": [82, 82, 92, 92, 119, 122, 123, 123, 137, 137, 142, 143, 145, 166, 166, 166, 170, 177, 183, 184, 187, 187, 204, 204, 204, 216, 235, 261, 261, 264, 264, 268, 268, 277, 277, 293, 295, 295, 295, 348, 348, 356]}, "(ζ, ζ, ζ)": {"ζ = 0": [0, 0, 0, 111, 111, 112, 116, 116, 116, 136, 136, 136, 153, 153, 153, 165, 165, 185, 185, 186, 189, 189, 214, 214, 214, 233, 249, 265, 265, 270, 270, 270, 286, 286, 286, 300, 300, 300, 300, 354, 354, 358], "ζ = 1/4*": [37, 37, 73, 104, 104, 110, 118, 121, 121, 138, 138, 146, 158, 158, 159, 167, 167, 178, 182, 182, 191, 191, 208, 211, 211, 230, 242, 263, 263, 267, 269, 269, 280, 280, 286, 295, 299, 299, 301, 352, 352, 357], "ζ = 1/2": [62, 62, 90, 90, 106, 117, 120, 120, 132, 143, 151, 151, 157, 157, 164, 167, 167, 167, 185, 185, 187, 187, 202, 207, 207, 225, 235, 263, 264, 264, 265, 265, 274, 274, 284, 292, 298, 298, 302, 350, 350, 355]}}, "density_of_states": {"bin_width_cm-1": 20, "percent_of_modes": [0, 0, 1, 3, 5, 8, 8, 7, 12, 9, 8, 4, 0, 17, 11, 1, 0, 7]}, "mean_frequency_cm-1": 203, "mean_frequency_by_element_cm-1": {"Cu": 130, "Co": 244, "Al": 307, "Se": 180}, "debye_temperature_of_the_mean_frequency_K": 390, "widest_gap_cm-1": 46, "branch_groups": [{"branches": 22, "range_cm-1": [0, 194], "kinetic_energy_percent": {"Se": 73, "Cu": 12, "Co": 12}}, {"branches": 5, "range_cm-1": [202, 249], "kinetic_energy_percent": {"Se": 90}}, {"branches": 12, "range_cm-1": [261, 302], "kinetic_energy_percent": {"Co": 75, "Se": 24}}, {"branches": 3, "range_cm-1": [348, 358], "kinetic_energy_percent": {"Al": 76, "Se": 21}}], "zero_point_energy_meV_per_atom": 37.8, "vibrational_free_energy_meV_per_atom": {"50 K": 38, "100 K": 35, "200 K": 20, "298 K": -5, "600 K": -123, "1000 K": -339}, "vibrational_entropy_J_per_K_mol_atoms": {"50 K": 1.9, "100 K": 8.0, "200 K": 20.0, "298 K": 28.7, "600 K": 45.3, "1000 K": 57.9}, "isochoric_heat_capacity_J_per_K_mol_atoms": {"50 K": 4.8, "100 K": 13.2, "200 K": 20.6, "298 K": 22.8, "600 K": 24.4, "1000 K": 24.7}, "isochoric_specific_heat_at_298_K_J_per_g_K": 0.333, "mean_on_site_force_constant_N_per_m": {"Cu": 69, "Co": 223, "Al": 161, "Se": 168}, "rms_displacement_along_one_axis_at_298_K_Å": {"Cu": 0.097, "Co": 0.068, "Al": 0.079, "Se": 0.073}, "rms_displacement_along_one_axis_at_0_K_Å": {"Cu": 0.047, "Co": 0.037, "Al": 0.049, "Se": 0.037}}, "structure": {"cell": {"a": 10.072}, "sites": [["Cu", "4a", 0, 0, 0], ["Co", "16e", 0.6278, 0.6278, 0.6278], ["Al", "4c", 0.25, 0.25, 0.25], ["Se", "16e", 0.3876, 0.3876, 0.3876], ["Se", "16e", 0.8614, 0.8614, 0.8614]], "relaxed_in": "r²SCAN", "starting_structure": "a guess, made by putting other elements into a structure that a learned potential had relaxed, and scaling its cell"}, "ground_state": {"method": "r²SCAN", "program": "dft", "energy_above_hull_meV_per_atom": 16, "magnetic_order": "none"}, "notes_on_the_results": {"notes": ["The zone's boundary is listed only where a wave doubles the cell. The softest mode there has 67% of its kinetic energy on Se and 24% on Co, and moves the atoms mostly across the wavevector."]}, "run_times": {"this_property": ["r²SCAN single point (14 atoms, 6×6×6 k-mesh): 30 s on 4 vCPUs (Intel Xeon).", "r²SCAN single point, 24 runs: from 30 s (14 atoms, 6×6×6 k-mesh) to 84 s (28 atoms, 108 k-points) on 16 vCPUs (AMD EPYC), summing to 24 min.", "r²SCAN DFPT permittivity and Born charges with their ground state (14 atoms, 5×5×5 k-mesh, further k-points of its own for the field's response): 26 s on 16 vCPUs (AMD EPYC).", "phonopy, phonon spectrum and thermal properties from given force constants (14 atoms): 2 s on 4 vCPUs (AMD EPYC).", "phonopy, phonon density of states from given force constants (14 atoms): 2 s on 4 vCPUs (AMD EPYC).", "phonopy, phonon dispersion from given force constants (14 atoms): 2 s on 4 vCPUs (AMD EPYC).", "Together these used 6.5 vCPU-hours."]}}